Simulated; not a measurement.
{"series": "Reactions of Ru(EtCp)2 in the gas: exchange at Ru–EtCp", "what_changes": "the other molecule", "about": "These values are gathered from the members' own records, and the series may have further members that aren't given here. A pair of members is compared in the methods that have both. The methods disagree on it if two put it in opposite orders, each by more than any stated margin, and it's otherwise too close to tell if one is within that margin. Signs are counted likewise. A percentage is null where the mean size is within the margin. Agreement between methods doesn't show that they're right.", "quantities": [{"quantity": "the reaction's enthalpy at 298 K, in kJ/mol", "methods_and_checks": ["Single points in def2-TZVPD in PySCF, on ωB97X-D3(BJ) structures (or in a few cases ωB97X-V's) that the learned potential OrbMol-v2 proposed, with harmonic thermal terms. Each is one reaction of free molecules in the gas, which was listed by rule, and the pair may react faster in another way. Against measurements on small molecules, ωB97M-V missed three of our five marks. Its reaction enthalpies are off by 7 kJ/mol on average (8%) in 27 cases with no transition metal, which passed, and by 20 (24%) in 14 with one, which missed. Its 16 rates of abstraction are off threefold on average, which passed. Its 12 other rates are off twentyfold, and their changes between like cases by 106%, which missed. The worst are its only two of transition metals: Ti(NMe2)4 with NH3 is ten million times too slow, for no known reason, and Fe(CO)4 with H2, which changes spin, 20,000 times too fast. Its 20 activation energies are off by 7 kJ/mol (42%), which missed. In that order CCSD(T), which lacks that Ti case, is off by 6%, 16%, elevenfold, eightfold and 21%. Four more cases have no calculated rate. Nearly all the rates are of silanes and germanes, and none is of Mo, W, Ru, Rh or Ir, nor of an exchange between centres, a silylation, an addition to an oxo or a transfer of O."], "members": [{"member": "Ru(EtCp)2 + Al(CH3)3 → Ru(EtCp)(CH3) + Al(EtCp)(CH3)2 (EtCp is ethylcyclopentadienyl, C7H9)", "ωB97M-V": 300.9, "PW6B95-D3(BJ)": 292.9, "PBE0-D3(BJ)": 296.4, "r²SCAN-D4": 290.9}, {"member": "Ru(EtCp)2 + AlCl3 → Ru(EtCp)Cl + Al(EtCp)Cl2 (EtCp is ethylcyclopentadienyl, C7H9)", "ωB97M-V": 239.9, "PW6B95-D3(BJ)": 226.9, "PBE0-D3(BJ)": 230.4, "r²SCAN-D4": 228.1}, {"member": "Ru(EtCp)2 + AlH3 → RuH(EtCp) + AlH2(EtCp) (EtCp is ethylcyclopentadienyl, C7H9)", "ωB97M-V": 274.7, "PW6B95-D3(BJ)": 268.9, "PBE0-D3(BJ)": 271.4, "r²SCAN-D4": 267.8}, {"member": "Ru(EtCp)2 + CH3OH → Ru(CH3O)(EtCp) + EtCpH (EtCp is ethylcyclopentadienyl, C7H9)", "ωB97M-V": 258.0, "PW6B95-D3(BJ)": 256.1, "PBE0-D3(BJ)": 255.1, "r²SCAN-D4": 234.5}, {"member": "Ru(EtCp)2 + HCOOH → Ru(EtCp)(HCOO) + EtCpH (EtCp is ethylcyclopentadienyl, C7H9)", "ωB97M-V": 194.6, "PW6B95-D3(BJ)": 197.6, "PBE0-D3(BJ)": 201.1, "r²SCAN-D4": 185.0}, {"member": "Ru(EtCp)2 + HCl → Ru(EtCp)Cl + EtCpH (EtCp is ethylcyclopentadienyl, C7H9)", "ωB97M-V": 193.9, "PW6B95-D3(BJ)": 191.3, "PBE0-D3(BJ)": 189.5, "r²SCAN-D4": 180.1}, {"member": "Ru(EtCp)2 + HI → Ru(EtCp)I + EtCpH (EtCp is ethylcyclopentadienyl, C7H9)", "ωB97M-V": 174.2, "PW6B95-D3(BJ)": 168.4, "PBE0-D3(BJ)": 165.3, "r²SCAN-D4": 161.6}, {"member": "Ru(EtCp)2 + N2H4 → Ru(NH2NH)(EtCp) + EtCpH (EtCp is ethylcyclopentadienyl, C7H9)", "note": "Its own record has doubts.", "ωB97M-V": 236.5, "PW6B95-D3(BJ)": 236.0, "PBE0-D3(BJ)": 232.8, "r²SCAN-D4": 216.0}, {"member": "Ru(EtCp)2 + SiH4 → Ru(EtCp)(SiH3) + EtCpH (EtCp is ethylcyclopentadienyl, C7H9)", "note": "Its own record has doubts.", "ωB97M-V": 300.8, "PW6B95-D3(BJ)": 299.3, "PBE0-D3(BJ)": 289.1, "r²SCAN-D4": 284.7}], "agreement": {"margin": 4.0, "all methods": {"on_each_member's_sign": {"agree": 9, "disagree": 0}, "on_each_pair's_order": {"agree": 33, "disagree": 2, "too_close_to_tell": 1}}, "PW6B95-D3(BJ) against ωB97M-V": {"on_each_member's_sign": {"agree": 9, "disagree": 0}, "on_each_pair's_order": {"agree": 33, "disagree": 0, "too_close_to_tell": 3}, "mean_difference": -4.01, "mean_absolute_difference_as_percent_of_the_mean_size": 1.9, "mean_absolute_difference_in_changes_between_members_as_percent_of_their_mean_size": 9.8}, "PBE0-D3(BJ) against ωB97M-V": {"on_each_member's_sign": {"agree": 9, "disagree": 0}, "on_each_pair's_order": {"agree": 33, "disagree": 0, "too_close_to_tell": 3}, "mean_difference": -4.71, "mean_absolute_difference_as_percent_of_the_mean_size": 2.5, "mean_absolute_difference_in_changes_between_members_as_percent_of_their_mean_size": 10.4}, "r²SCAN-D4 against ωB97M-V": {"on_each_member's_sign": {"agree": 9, "disagree": 0}, "on_each_pair's_order": {"agree": 33, "disagree": 0, "too_close_to_tell": 3}, "mean_difference": -13.9, "mean_absolute_difference_as_percent_of_the_mean_size": 5.7, "mean_absolute_difference_in_changes_between_members_as_percent_of_their_mean_size": 11.2}}}, {"quantity": "the enthalpy of the fastest path's highest saddle over the free reactants at 298 K, in kJ/mol", "methods_and_checks": ["Single points in def2-TZVPD in PySCF, on ωB97X-D3(BJ) structures (or in a few cases ωB97X-V's) that the learned potential OrbMol-v2 proposed, with harmonic thermal terms. Each is one reaction of free molecules in the gas, which was listed by rule, and the pair may react faster in another way. Against measurements on small molecules, ωB97M-V missed three of our five marks. Its reaction enthalpies are off by 7 kJ/mol on average (8%) in 27 cases with no transition metal, which passed, and by 20 (24%) in 14 with one, which missed. Its 16 rates of abstraction are off threefold on average, which passed. Its 12 other rates are off twentyfold, and their changes between like cases by 106%, which missed. The worst are its only two of transition metals: Ti(NMe2)4 with NH3 is ten million times too slow, for no known reason, and Fe(CO)4 with H2, which changes spin, 20,000 times too fast. Its 20 activation energies are off by 7 kJ/mol (42%), which missed. In that order CCSD(T), which lacks that Ti case, is off by 6%, 16%, elevenfold, eightfold and 21%. Four more cases have no calculated rate. Nearly all the rates are of silanes and germanes, and none is of Mo, W, Ru, Rh or Ir, nor of an exchange between centres, a silylation, an addition to an oxo or a transfer of O."], "members": [{"member": "Ru(EtCp)2 + Al(CH3)3 → Ru(EtCp)(CH3) + Al(EtCp)(CH3)2 (EtCp is ethylcyclopentadienyl, C7H9)", "ωB97M-V": 201.3, "PW6B95-D3(BJ)": 193.9, "PBE0-D3(BJ)": 194.7, "r²SCAN-D4": 184.9}, {"member": "Ru(EtCp)2 + AlCl3 → Ru(EtCp)Cl + Al(EtCp)Cl2 (EtCp is ethylcyclopentadienyl, C7H9)", "ωB97M-V": 45.3, "PW6B95-D3(BJ)": 39.3, "PBE0-D3(BJ)": 37.4, "r²SCAN-D4": 32.9}, {"member": "Ru(EtCp)2 + AlH3 → RuH(EtCp) + AlH2(EtCp) (EtCp is ethylcyclopentadienyl, C7H9)", "ωB97M-V": 66.4, "PW6B95-D3(BJ)": 54.8, "PBE0-D3(BJ)": 54.4, "r²SCAN-D4": 49.4}, {"member": "Ru(EtCp)2 + CH3OH → Ru(CH3O)(EtCp) + EtCpH (EtCp is ethylcyclopentadienyl, C7H9)", "ωB97M-V": 196.5, "PW6B95-D3(BJ)": 194.7, "PBE0-D3(BJ)": 185.4, "r²SCAN-D4": 158.4}, {"member": "Ru(EtCp)2 + HCOOH → Ru(EtCp)(HCOO) + EtCpH (EtCp is ethylcyclopentadienyl, C7H9)", "ωB97M-V": 174.1, "PW6B95-D3(BJ)": 164.9, "PBE0-D3(BJ)": 170.5, "r²SCAN-D4": 150.7}, {"member": "Ru(EtCp)2 + HCl → Ru(EtCp)Cl + EtCpH (EtCp is ethylcyclopentadienyl, C7H9)", "ωB97M-V": 134.1, "PW6B95-D3(BJ)": 125.0, "PBE0-D3(BJ)": 124.5, "r²SCAN-D4": 111.3}, {"member": "Ru(EtCp)2 + HI → Ru(EtCp)I + EtCpH (EtCp is ethylcyclopentadienyl, C7H9)", "ωB97M-V": 107.4, "PW6B95-D3(BJ)": 97.4, "PBE0-D3(BJ)": 92.7, "r²SCAN-D4": 85.5}, {"member": "Ru(EtCp)2 + N2H4 → Ru(NH2NH)(EtCp) + EtCpH (EtCp is ethylcyclopentadienyl, C7H9)", "note": "Its own record has doubts.", "ωB97M-V": 199.9, "PW6B95-D3(BJ)": 201.3, "PBE0-D3(BJ)": 179.2, "r²SCAN-D4": 157.9}, {"member": "Ru(EtCp)2 + SiH4 → Ru(EtCp)(SiH3) + EtCpH (EtCp is ethylcyclopentadienyl, C7H9)", "note": "Its own record has doubts.", "ωB97M-V": 151.2, "PW6B95-D3(BJ)": 151.9, "PBE0-D3(BJ)": 138.3, "r²SCAN-D4": 135.4}], "agreement": {"margin": 4.0, "all methods": {"on_each_member's_sign": {"agree": 9, "disagree": 0}, "on_each_pair's_order": {"agree": 33, "disagree": 2, "too_close_to_tell": 1}}, "PW6B95-D3(BJ) against ωB97M-V": {"on_each_member's_sign": {"agree": 9, "disagree": 0}, "on_each_pair's_order": {"agree": 33, "disagree": 0, "too_close_to_tell": 3}, "mean_difference": -5.89, "mean_absolute_difference_as_percent_of_the_mean_size": 4.5, "mean_absolute_difference_in_changes_between_members_as_percent_of_their_mean_size": 8.2}, "PBE0-D3(BJ) against ωB97M-V": {"on_each_member's_sign": {"agree": 9, "disagree": 0}, "on_each_pair's_order": {"agree": 34, "disagree": 0, "too_close_to_tell": 2}, "mean_difference": -11.0, "mean_absolute_difference_as_percent_of_the_mean_size": 7.8, "mean_absolute_difference_in_changes_between_members_as_percent_of_their_mean_size": 8.5}, "r²SCAN-D4 against ωB97M-V": {"on_each_member's_sign": {"agree": 9, "disagree": 0}, "on_each_pair's_order": {"agree": 34, "disagree": 0, "too_close_to_tell": 2}, "mean_difference": -23.3, "mean_absolute_difference_as_percent_of_the_mean_size": 16.4, "mean_absolute_difference_in_changes_between_members_as_percent_of_their_mean_size": 16.5}}}]}